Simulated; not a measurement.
{"material": "R-3m GeSb₂Te₄(0001) on Fm-3m Cs₂TeCl₆(111)", "family": "junctions of semiconductors and insulators", "design": {"substrate": "Cs2TeCl6", "film": "GeSb2Te4", "fit": 1}, "method": "One abrupt interface between two stoichiometric slabs in vacuum, at 0 K, with the film strained to the substrate. Indices are on the axes of each space group's standard setting. Each crystal was relaxed beforehand in r²SCAN+rVV10 in VASP. The learned potential PET-MAD ranked its faces and endings, and with D3 chose the arrangement, and but for magnetic metals and some other magnets set the film's thinning and inner displacements and each slab's far face, which DFT holds as they are. r²SCAN+rVV10 in our DFT code (PAW, 480 eV, dipole correction) relaxed up to 6 Å on each side of the interface, and the same atoms of each slab alone, for up to three pairs of endings. The values are those of the pair with the highest work of separation less the cost of its two cuts, which is the potential's less what the bare slabs gain in DFT. Band edges are those of the unstrained bulk crystals in HSE06, plus any spin–orbit shift, lined up by the atoms' potentials in each slab's middle, and followed to the interface along any field there. The spin–orbit shifts of GeSb₂Te₄ are HSE06's own, on that build. They're how far the whole zone's edges move, against the mean potential, when the coupling is turned on. The spin–orbit shifts of Cs₂TeCl₆ are from r²SCAN in VASP.", "check_against_measurements": {"summary": "The valence offsets were compared with published measurements on 103 pairs, whatever face was measured, and the conduction offsets on 40, many of them derived from measured gaps. They were 0.91 and 0.93 eV off (root mean square). Half of the valence offsets were within 0.38 eV, but 19 missed by over 1 eV, and the worst by 3.9 eV. Sorted afterwards, those with a face that is said to be made neutral by a partly filled plane, or with a warning of a field, did no better than predicting no change, and those with a gap of over 6 eV were about 1.2 eV off. The work and the dipole are unchecked. About a fifth of the library was added after this comparison: most of its magnets, ordered alloys and semimetals, every crystal of over 24 atoms, and those with Pr, Nd or a noble gas.", "properties": {"valence offset": {"bar": "missed, with a mean error in a change of 0.92 eV, against a bar of 0.35 and 1.76 for predicting no change", "least_change_taken_as_resolved": "0.95 eV"}, "conduction offset": {"bar": "missed, with a mean error in a change of 0.70 eV, against a bar of 0.35 and 1.42 for predicting no change", "least_change_taken_as_resolved": "0.95 eV"}}}, "known_limit": "Our DFT code often warns that a k-mesh, which is shifted off Γ, lacks the crystal's symmetry. For 107 bulk crystals with that warning, the HSE06 gaps were within 0.1 eV of VASP's. Its effect on the slabs is untested.", "warnings": ["GeSb₂Te₄ is a small ordered cell, which stands for a crystal whose mixed atoms are usually disordered. Its gap and band edges may differ from a random one's by a few tenths of an eV.", "Nothing tests how far the two crystals would react in time, or whether this interface could be grown. Other faces, endings or oxygen contents can give very different values."], "caution": "Some of these results are doubtful; see the notes after them.", "substrate": {"formula": "Cs2TeCl6", "space_group": "Fm-3m", "lattice_lengths_A": [10.383, 10.383, 10.383], "face": "(111)", "cells_in_the_ending": 1, "outer_planes_before_relaxing": "CsCl₃, Te at 1.5 Å, CsCl₃ at 3.0 Å", "on_the_relaxed_bare_face": "each element's outermost atom lies at a depth of 0.0 Å for Cl, 0.1 Å for Cs and 1.4 Å for Te", "hse06_gap_eV": 3.19, "r2scan_rvv10_gap_without_spin_orbit_coupling_eV": 2.78, "spin_orbit_coupling_included": true, "bare_ionisation_energy_eV": 6.44, "bare_electron_affinity_eV": 3.25}, "film": {"formula": "GeSb2Te4", "space_group": "R-3m", "lattice_lengths_A": [4.26, 4.26, 41.25], "face": "(0001)", "cells_in_the_ending": 1, "outer_planes_before_relaxing": "Te, Sb at 1.7 Å", "on_the_relaxed_bare_face": "each element's outermost atom lies at a depth of 0.0 Å for Te, 1.7 Å for Sb and 5.4 Å for Ge", "note": "The lattice lengths are the unstrained crystal's, and the bare levels the strained film's.", "hse06_gap_eV": 0.12, "r2scan_rvv10_gap_without_spin_orbit_coupling_eV": 0.31, "spin_orbit_coupling_included": true, "bare_ionisation_energy_eV": 4.54, "bare_electron_affinity_eV": 4.42}, "fit": "3 cells of GeSb₂Te₄(0001) on 1 of Cs₂TeCl₆(111), with [1-100] along [10-1], in 46.7 Å² and 78 atoms; the film is strained by −0.5% and −0.5% in the plane and +0.6% along its normal", "values": {"valence_offset_eV": 2.1, "conduction_offset_eV": -0.97, "work_of_separation_J_per_m2": 0.2, "shortest_distance_across_A": 3.77, "interface_dipole_eV": 0.2, "alignment": "straddling (type I), with the lower conduction edge in GeSb₂Te₄ and the higher valence edge in GeSb₂Te₄"}, "standard_errors": {}, "definitions": {"valence_offset_eV": "The film's valence edge less the substrate's.", "conduction_offset_eV": "The film's conduction edge less the substrate's.", "work_of_separation_J_per_m2": "The energy to part the interface into two relaxed slabs, with the film still strained.", "shortest_distance_across_A": "The shortest distance between an atom of the substrate and one of the film.", "interface_dipole_eV": "How far joining raises the film's levels against the substrate's, from where a common vacuum level puts them."}, "search": ["the learned potential PET-MAD, with D3's dispersion, relaxed 32 placings, and has a work of separation of 0.21 J/m² for this one", "Cs₂TeCl₆ ends, before relaxing and in one cell of its face, in CsCl₃, Te at 1.5 Å, CsCl₃ at 3.0 Å", "GeSb₂Te₄ ends, before relaxing and in one cell of its face, in Te, Sb at 1.7 Å"], "other_endings": [], "bonding": "shortest distance across 3.77 Å (Te–Cs, the film's atom first); contacts within 1.17 times their covalent radii and 0.7 Å of both atoms' shortest: Te–Cs 2.1 per nm² at 3.77 Å", "structure": {"cell_A": [[7.342, 0.0, 0.0], [-3.671, 6.358, 0.0], [0.0, 0.0, 64.0]], "symbols": "Cs Cl Cl Cl Te Cl Cl Cl Cs Cs Cl Cl Cl Te Cl Cl Cl Cs Cs Cl Cl Cl Te Cl Cl Cl Cs Cs Cl Cl Cl Te Cl Cl Cl Cs Te Sb Te Ge Te Sb Te Te Sb Te Ge Te Sb Te Te Sb Te Ge Te Sb Te Te Sb Te Ge Te Sb Te Te Sb Te Ge Te Sb Te Te Sb Te Ge Te Sb Te", "substrate_atoms": 36, "positions_from_the_learned_potential_A": [[0.0, 4.24, 7.54], [5.52, 1.05, 7.48], [3.67, 4.25, 7.46], [1.82, 1.06, 7.47], [0.0, 0.0, 8.91], [-1.87, 5.32, 10.42], [0.0, 2.07, 10.42], [1.87, 5.32, 10.42], [3.68, 2.12, 10.49], [0.0, 0.0, 13.47], [1.87, 3.16, 13.5], [3.67, 0.04, 13.5], [5.47, 3.16, 13.5], [3.67, 2.12, 14.97], [5.47, 1.08, 16.44], [3.67, 4.2, 16.44], [1.87, 1.08, 16.44], [0.0, 4.24, 16.47], [3.67, 2.12, 19.46], [-1.8, 5.28, 19.49], [0.0, 2.16, 19.49], [1.8, 5.28, 19.49], [-0.0, 4.24, 20.96], [1.8, 3.2, 22.44], [0.0, 6.32, 22.44], [-1.8, 3.2, 22.44], [0.0, 0.0, 22.46], [0.0, 4.24, 25.42], [5.56, 1.02, 25.52], [3.67, 4.3, 25.51], [1.77, 1.02, 25.51], [3.67, 6.35, 27.05], [-1.83, 5.29, 28.48], [0.0, 2.1, 28.5], [1.85, 5.3, 28.5], [3.65, 2.12, 28.21], [-2.35, 4.11, 56.54], [-3.57, 6.24, 54.83], [-1.12, 6.23, 52.81], [-2.35, 4.11, 51.15], [-3.57, 6.23, 49.45], [2.55, 4.12, 47.43], [-2.34, 4.11, 45.71], [-3.57, 6.23, 42.73], [-1.13, 6.23, 41.03], [-2.35, 4.11, 39.01], [-3.57, 6.23, 37.31], [2.55, 4.12, 35.66], [-2.33, 4.14, 33.63], [-3.57, 6.24, 31.91], [1.32, 6.23, 56.54], [3.77, 2.0, 54.83], [-1.12, 2.0, 52.81], [1.32, 6.23, 51.15], [3.77, 1.99, 49.45], [-1.12, 6.24, 47.43], [1.33, 6.23, 45.71], [3.77, 1.99, 42.73], [-1.13, 1.99, 41.03], [1.32, 6.23, 39.01], [3.77, 1.99, 37.31], [-1.13, 6.24, 35.66], [1.35, 6.2, 33.63], [3.78, 1.99, 31.97], [1.32, 1.99, 56.54], [0.1, 4.12, 54.83], [2.55, 4.12, 52.81], [1.32, 1.99, 51.15], [0.1, 4.11, 49.45], [-1.12, 2.0, 47.43], [1.33, 1.99, 45.71], [0.1, 4.11, 42.73], [2.55, 4.11, 41.03], [1.32, 1.99, 39.01], [0.1, 4.11, 37.31], [-1.12, 2.0, 35.66], [1.3, 1.99, 33.62], [0.1, 4.12, 31.89]], "relaxed_positions_A": [[0.0, 4.24, 7.54], [5.52, 1.05, 7.48], [3.67, 4.25, 7.46], [1.82, 1.06, 7.47], [0.0, 0.0, 8.91], [-1.87, 5.32, 10.42], [0.0, 2.07, 10.42], [1.87, 5.32, 10.42], [3.68, 2.12, 10.49], [0.0, 0.0, 13.47], [1.87, 3.16, 13.5], [3.67, 0.04, 13.5], [5.47, 3.16, 13.5], [3.67, 2.12, 14.97], [5.47, 1.08, 16.44], [3.67, 4.2, 16.44], [1.87, 1.08, 16.44], [0.0, 4.24, 16.47], [3.67, 2.12, 19.46], [-1.8, 5.28, 19.49], [0.0, 2.16, 19.49], [1.8, 5.28, 19.49], [0.0, 4.24, 20.96], [1.8, 3.2, 22.44], [0.0, 6.32, 22.44], [-1.8, 3.2, 22.44], [0.0, 0.0, 22.46], [0.0, 4.24, 25.46], [5.56, 1.03, 25.5], [3.67, 4.29, 25.48], [1.78, 1.03, 25.49], [3.67, 6.35, 27.03], [-1.84, 5.29, 28.45], [0.0, 2.09, 28.47], [1.85, 5.3, 28.46], [3.66, 2.12, 28.21], [-2.35, 4.11, 56.56], [-3.57, 6.24, 54.85], [-1.12, 6.24, 52.83], [-2.35, 4.12, 51.17], [-3.57, 6.23, 49.47], [2.55, 4.12, 47.45], [-2.34, 4.11, 45.74], [-3.57, 6.23, 42.76], [-1.12, 6.23, 41.05], [-2.35, 4.12, 39.03], [-3.57, 6.23, 37.33], [2.55, 4.11, 35.65], [-2.33, 4.15, 33.63], [-3.57, 6.24, 31.91], [1.32, 6.23, 56.56], [3.77, 2.0, 54.85], [-1.12, 2.0, 52.83], [1.32, 6.23, 51.17], [3.77, 2.0, 49.47], [-1.12, 6.24, 47.45], [1.33, 6.23, 45.74], [3.77, 1.99, 42.76], [-1.12, 2.0, 41.05], [1.32, 6.23, 39.03], [3.77, 2.0, 37.33], [-1.12, 6.24, 35.65], [1.35, 6.2, 33.63], [3.78, 1.99, 31.98], [1.32, 1.99, 56.56], [0.1, 4.12, 54.85], [2.55, 4.12, 52.83], [1.32, 2.0, 51.17], [0.1, 4.12, 49.47], [-1.12, 2.0, 47.45], [1.33, 1.99, 45.74], [0.1, 4.11, 42.76], [2.55, 4.11, 41.05], [1.32, 2.0, 39.03], [0.1, 4.12, 37.33], [-1.13, 2.0, 35.65], [1.29, 1.99, 33.63], [0.1, 4.12, 31.9]], "largest_force_eV_per_A": 0.073}, "notes_on_the_results": {"warnings": ["Spin–orbit coupling may close or invert GeSb₂Te₄'s gap, so its edges may be out by a few tenths of an eV.", "The comparison with measurements had no search of the whole zone, and took every spin–orbit shift from r²SCAN, so it doesn't test how the edges of GeSb₂Te₄ are found here."]}, "run_times": ["structure search with the learned potential PET-MAD and D3 (78 atoms): 141 s on 16 vCPUs (AMD EPYC).", "r²SCAN+rVV10 potentials and edges of a bulk crystal in our DFT code, 2 runs (7 to 9 atoms): 7 to 18 s each on 16 vCPUs (AMD EPYC, Intel Xeon).", "HSE06 band edges of a bulk crystal in our DFT code, 2 runs (7 to 9 atoms): 10 to 31 s each on 16 vCPUs (AMD EPYC).", "r²SCAN+rVV10 relaxation of a slab in our DFT code, 3 runs (36 to 78 atoms): 36 to 215 s each on 16 vCPUs (Intel Xeon).", "r²SCAN+rVV10 single point of a slab in our DFT code, 3 runs (36 to 78 atoms): 42 to 307 s each on 16 vCPUs (Intel Xeon).", "HSE06 band edges of Cs₂TeCl₆, at listed points and over the zone, in our DFT code (9 atoms): 17 s on 16 vCPUs (AMD EPYC).", "HSE06 band edges of GeSb₂Te₄, at listed points and over the zone, in our DFT code (7 atoms): 35 s on 16 vCPUs (Intel Xeon).", "HSE06 band edges of GeSb₂Te₄ over the zone, without and with spin–orbit coupling, each started from r²SCAN, in our DFT code (7 atoms): 131 s on 16 vCPUs (Intel Xeon)."]}